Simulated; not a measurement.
{"material": "amorphous Si₁₈Ge₉Te₇₃", "family": "chalcogenide glasses", "design": {"Ge": 9, "As": 0, "Sb": 0, "Si": 18, "Ga": 0, "chalcogens": {"Te": 100}}, "nominal_atomic_percent": {"Si": 18, "Ge": 9, "Te": 73.0}, "method": "One small cell of this glass, which a learned potential quenched from the melt. r²SCAN-D3 in the DFT code relaxed the atoms without spin, in a cell whose volume the potential had set, and HSE06 was run on the result. A gap lies between a cell's highest filled and lowest empty levels at Γ. The gap without tail states leaves about four orbitals per hundred atoms out of each band. The formation energy is from the elements' crystals, with no correction. The quench is many orders of magnitude faster than any real melt's, and the glass has no hydrogen or pores, so a deposited film may be denser or lighter. This composition may crystallise or unmix when it is really melted. In tests r²SCAN-D3 lowered the potential's resting cells by 20 to 75 meV/atom, so the potential's structures are approximate.", "check_against_measurements": "None of these values has been checked against measurements.", "atoms_in_the_cell": {"Ge": 7, "Si": 14, "Te": 57}, "shows_crystalline_order": false, "formation_energy_ev_per_atom": 0.026, "r2scan_gap_ev": 0.659, "r2scan_gap_without_tail_states_ev": 1.138, "hse06_gap_ev": 1.008, "hse06_gap_without_tail_states_ev": 1.527, "relaxation": {"converged": true, "steps": 26, "energy_change_ev": -2.775, "largest_force_left_ev_per_angstrom": 0.051}, "structure_from_the_learned_potential": {"cubic_cell_side_angstrom": 14.155, "positions_angstrom": {"Ge": [[5.768, 5.504, 9.285], [7.653, 12.205, 10.002], [2.687, 5.11, 6.87], [2.861, 2.735, 2.426], [6.181, 13.414, 4.817], [10.756, 4.266, 7.497], [1.442, 8.636, 8.394]], "Si": [[3.937, 9.211, 3.044], [10.536, 7.765, 5.921], [6.64, 2.417, 2.865], [9.358, 10.977, 7.433], [9.473, 4.801, 3.964], [2.777, 6.308, 2.639], [4.579, 1.772, 6.059], [11.625, 12.701, 0.906], [1.976, 11.221, 10.456], [13.908, 0.462, 3.061], [7.802, 6.11, 12.082], [9.213, 4.756, 10.812], [12.231, 3.759, 10.818], [9.068, 12.387, 13.217]], "Te": [[4.885, 6.501, 7.035], [13.554, 11.198, 1.457], [4.194, 12.621, 13.263], [3.598, 10.057, 5.397], [11.429, 12.998, 12.57], [11.287, 6.067, 10.19], [6.697, 7.641, 10.461], [12.591, 2.607, 8.622], [9.711, 2.795, 5.434], [0.134, 3.839, 12.228], [2.31, 13.633, 9.706], [7.868, 3.944, 8.842], [11.394, 9.388, 4.211], [13.93, 10.059, 9.878], [8.351, 6.708, 5.216], [1.524, 5.071, 4.467], [1.739, 8.538, 1.994], [6.202, 4.398, 13.038], [3.649, 9.737, 9.301], [2.074, 10.929, 12.957], [10.978, 5.654, 0.086], [11.89, 0.283, 6.083], [10.431, 8.838, 8.196], [9.966, 11.642, 5.068], [6.73, 0.389, 10.681], [13.131, 12.564, 7.793], [1.017, 9.072, 5.871], [5.344, 10.963, 1.907], [10.05, 12.766, 9.063], [12.425, 6.032, 6.054], [13.928, 1.955, 5.09], [11.567, 0.751, 2.104], [4.246, 4.311, 11.053], [7.556, 0.264, 13.335], [8.226, 4.122, 1.837], [5.667, 3.705, 4.83], [9.473, 11.471, 1.372], [3.7, 0.078, 4.381], [6.345, 0.381, 7.207], [7.923, 10.544, 11.984], [1.577, 12.911, 6.945], [4.998, 1.749, 1.075], [7.983, 0.33, 3.271], [10.206, 2.743, 11.972], [1.22, 1.04, 1.124], [2.942, 2.626, 7.747], [0.273, 12.274, 3.883], [6.881, 10.787, 7.91], [13.084, 7.498, 0.102], [1.171, 6.068, 8.79], [8.965, 7.52, 13.794], [11.781, 5.509, 3.251], [0.447, 6.613, 12.143], [5.154, 6.995, 3.121], [3.08, 0.79, 12.254], [2.581, 4.804, 0.674], [6.633, 10.824, 4.455]]}}, "structure_relaxed_by_dft": {"cubic_cell_side_angstrom": 14.155, "positions_angstrom": {"Ge": [[5.513, 5.934, 9.483], [8.403, 12.176, 9.595], [2.745, 5.226, 6.994], [2.84, 2.766, 2.167], [6.041, 13.47, 4.658], [10.376, 4.12, 7.612], [1.303, 8.429, 8.53]], "Si": [[3.658, 9.396, 3.318], [10.672, 7.541, 5.948], [6.547, 2.463, 2.637], [10.045, 11.019, 7.072], [9.436, 4.613, 4.153], [2.687, 6.472, 2.803], [4.602, 1.803, 5.988], [11.844, 12.922, 0.539], [1.956, 10.319, 11.164], [0.035, 0.466, 2.545], [7.398, 6.526, 12.244], [8.577, 4.797, 11.183], [11.605, 3.824, 11.085], [9.387, 12.331, 12.949]], "Te": [[4.814, 6.762, 7.112], [14.062, 11.721, 0.449], [5.004, 11.21, 12.028], [3.301, 10.294, 5.665], [11.521, 13.535, 12.271], [10.655, 6.085, 10.435], [7.047, 7.932, 10.162], [12.182, 2.552, 9.013], [9.866, 2.525, 5.423], [13.527, 4.11, 12.747], [1.392, 12.881, 11.253], [7.004, 3.787, 9.48], [11.302, 8.762, 3.825], [13.844, 9.611, 10.292], [8.421, 6.402, 5.703], [1.628, 5.141, 4.655], [1.481, 8.618, 2.32], [5.279, 6.053, 13.427], [3.521, 9.538, 9.387], [3.101, 9.663, 13.32], [10.815, 6.084, 0.193], [12.589, 0.537, 6.048], [10.981, 8.887, 8.03], [10.985, 11.453, 4.816], [6.759, 13.97, 10.529], [13.962, 12.394, 6.891], [0.829, 9.055, 6.041], [4.927, 11.13, 1.977], [10.655, 12.998, 8.517], [12.376, 5.691, 6.193], [0.409, 1.841, 4.646], [11.722, 0.695, 2.126], [3.57, 5.722, 11.22], [7.407, 13.86, 13.313], [8.189, 4.268, 1.984], [5.614, 3.689, 4.644], [9.898, 11.38, 1.044], [3.561, 0.092, 4.413], [6.444, 0.37, 7.02], [8.979, 10.406, 11.412], [1.955, 13.168, 8.351], [5.026, 2.205, 0.685], [7.735, 0.245, 2.928], [9.612, 2.823, 12.333], [1.229, 1.307, 0.527], [3.171, 2.777, 7.821], [0.482, 12.171, 3.1], [7.52, 10.876, 7.493], [12.647, 8.09, 14.026], [0.942, 5.821, 8.857], [8.546, 7.697, 0.016], [11.704, 5.551, 3.349], [14.01, 6.721, 11.962], [5.032, 7.255, 3.249], [3.637, 13.551, 12.797], [2.098, 5.056, 0.882], [6.523, 10.947, 4.274]]}}, "run_times": ["a learned potential's quench at 0.5 K/ps in LAMMPS, 4 melts to a run, 4 runs (400 atoms): 4,329 to 4,925 s each on 4 vCPUs (AMD EPYC).", "a learned potential's quench of 6 small cells in LAMMPS (78 atoms): 200 s on 4 vCPUs (AMD EPYC).", "r²SCAN-D3 relaxation, 6 runs (78 to 81 atoms): 97 to 627 s each on 16 vCPUs (AMD EPYC, Intel Xeon).", "r²SCAN-D3 single point, 6 runs (78 to 81 atoms): 10 to 36 s each on 16 vCPUs (AMD EPYC).", "HSE06 single point, 6 runs (78 to 81 atoms): 26 to 81 s each on 16 vCPUs (AMD EPYC)."]}